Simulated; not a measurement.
{"material": "amorphous Si₇₁Sc₂₉ oxide", "family": "silicate, aluminate and oxynitride glasses", "design": {"Al": 0, "Mg": 0, "Sr": 0, "La": 0, "Y": 0, "Sc": 29, "Ta": 0, "Ti": 0, "nitrogen": 0}, "nominal_atomic_percent": {"Si": 24.87, "Sc": 10.16, "O": 64.97}, "method": "One small cell of this glass, which a learned potential quenched from the melt. r²SCAN in the DFT code relaxed the atoms without spin, in a cell whose volume the potential had set, and HSE06 was run on the result. A gap lies between a cell's highest filled and lowest empty levels at Γ, so tail and defect states count. The formation energy is from the elements' crystals and O₂ and N₂ molecules, with no correction. The quench is many orders of magnitude faster than any real melt's, and the glass has no hydrogen or pores, so a deposited film may be denser or lighter. This composition may crystallise or unmix when it is really melted.", "check_against_measurements": "None of these values has been checked against measurements.", "atoms_in_the_cell": {"O": 52, "Sc": 8, "Si": 20}, "shows_crystalline_order": false, "formation_energy_ev_per_atom": -3.103, "r2scan_gap_ev": 4.32, "hse06_gap_ev": 5.527, "relaxation": {"converged": true, "steps": 7, "energy_change_ev": -0.095, "largest_force_left_ev_per_angstrom": 0.053}, "structure_from_the_learned_potential": {"cubic_cell_side_angstrom": 10.442, "positions_angstrom": {"O": [[5.986, 8.305, 3.336], [5.093, 4.991, 7.904], [0.44, 9.812, 3.837], [2.888, 1.412, 7.154], [2.116, 6.265, 1.503], [0.779, 0.051, 9.251], [3.692, 0.845, 3.542], [9.405, 1.548, 5.298], [1.085, 7.962, 9.426], [5.177, 0.458, 7.172], [2.695, 4.053, 7.102], [7.52, 1.882, 0.948], [7.119, 0.057, 4.677], [4.098, 6.616, 3.183], [1.848, 7.746, 3.792], [4.498, 3.594, 10.043], [5.497, 7.034, 0.931], [4.321, 3.024, 5.463], [8.025, 7.164, 0.252], [7.251, 5.576, 2.179], [3.7, 6.448, 6.235], [9.904, 2.562, 0.109], [5.519, 2.781, 3.18], [1.896, 5.158, 3.991], [3.086, 9.425, 5.885], [6.676, 5.006, 10.003], [6.247, 8.098, 5.799], [9.593, 0.951, 2.17], [10.115, 4.117, 5.344], [8.497, 8.348, 4.46], [2.734, 1.52, 10.038], [6.212, 4.871, 4.705], [0.306, 8.856, 7.119], [9.039, 9.071, 9.364], [3.753, 8.86, 1.83], [1.583, 2.456, 5.259], [8.997, 3.454, 2.515], [7.289, 9.633, 0.962], [3.346, 2.809, 1.778], [5.176, 0.884, 1.346], [9.704, 8.827, 1.521], [6.315, 0.453, 9.476], [1.515, 10.186, 1.633], [0.112, 2.577, 7.472], [0.893, 6.52, 6.092], [7.687, 0.874, 7.168], [6.318, 2.773, 8.347], [2.812, 6.263, 8.56], [9.864, 6.188, 4.011], [3.248, 9.43, 8.39], [1.892, 3.93, 10.106], [7.018, 2.578, 5.302]], "Sc": [[1.593, 6.004, 10.126], [5.262, 6.643, 5.003], [8.301, 4.86, 3.61], [2.232, 7.874, 7.183], [2.568, 9.694, 3.459], [0.795, 2.133, 9.229], [2.506, 9.952, 10.302], [10.364, 8.152, 4.935]], "Si": [[2.416, 6.422, 3.066], [5.704, 4.069, 9.105], [6.356, 1.161, 8.046], [0.556, 5.437, 4.921], [0.022, 10.069, 2.281], [3.634, 10.386, 7.099], [7.001, 8.864, 4.589], [4.424, 1.795, 2.493], [6.87, 6.132, 0.739], [4.878, 7.794, 2.211], [0.063, 2.599, 5.882], [0.097, 9.104, 8.727], [7.841, 1.206, 5.584], [6.599, 0.623, 0.609], [9.039, 2.29, 1.422], [3.587, 5.366, 7.454], [3.126, 2.99, 0.189], [5.716, 3.306, 4.683], [8.502, 8.689, 0.421], [2.898, 2.714, 6.179]]}}, "structure_relaxed_by_dft": {"cubic_cell_side_angstrom": 10.442, "positions_angstrom": {"O": [[5.972, 8.324, 3.334], [5.116, 4.987, 7.926], [0.406, 9.819, 3.821], [2.903, 1.37, 7.136], [2.107, 6.274, 1.502], [0.785, 0.016, 9.315], [3.711, 0.83, 3.566], [9.416, 1.56, 5.299], [1.013, 7.867, 9.342], [5.192, 0.424, 7.141], [2.727, 4.015, 7.125], [7.502, 1.908, 0.899], [7.135, 0.063, 4.699], [4.098, 6.64, 3.179], [1.832, 7.76, 3.765], [4.509, 3.577, 10.062], [5.499, 7.05, 0.925], [4.345, 3.001, 5.481], [8.034, 7.171, 0.239], [7.259, 5.621, 2.181], [3.709, 6.41, 6.247], [9.888, 2.603, 0.111], [5.536, 2.776, 3.189], [1.909, 5.173, 3.988], [3.099, 9.371, 5.91], [6.689, 4.993, 10.028], [6.246, 8.097, 5.788], [9.559, 0.943, 2.134], [10.142, 4.122, 5.349], [8.479, 8.339, 4.435], [2.731, 1.544, 10.023], [6.208, 4.881, 4.707], [0.315, 8.907, 7.108], [9.026, 9.096, 9.339], [3.751, 8.884, 1.814], [1.604, 2.452, 5.263], [8.972, 3.44, 2.533], [7.3, 9.652, 0.953], [3.348, 2.779, 1.789], [5.18, 0.877, 1.368], [9.712, 8.839, 1.484], [6.264, 0.439, 9.469], [1.518, 10.215, 1.645], [0.124, 2.563, 7.475], [0.881, 6.542, 6.07], [7.7, 0.886, 7.183], [6.305, 2.759, 8.349], [2.817, 6.226, 8.557], [9.878, 6.183, 3.996], [3.235, 9.435, 8.419], [1.896, 3.939, 10.139], [7.033, 2.594, 5.316]], "Sc": [[1.604, 5.993, 10.129], [5.239, 6.651, 5.003], [8.31, 4.876, 3.585], [2.188, 7.846, 7.212], [2.543, 9.703, 3.464], [0.764, 2.121, 9.25], [2.545, 10.019, 10.331], [10.334, 8.152, 4.906]], "Si": [[2.419, 6.434, 3.068], [5.717, 4.058, 9.121], [6.343, 1.147, 8.036], [0.567, 5.444, 4.91], [0.01, 10.08, 2.26], [3.642, 10.346, 7.11], [6.996, 8.877, 4.59], [4.432, 1.786, 2.519], [6.87, 6.151, 0.736], [4.876, 7.819, 2.202], [0.085, 2.606, 5.886], [0.089, 9.096, 8.718], [7.853, 1.221, 5.596], [6.585, 0.632, 0.597], [9.01, 2.292, 1.412], [3.613, 5.336, 7.462], [3.129, 2.999, 0.207], [5.727, 3.317, 4.695], [8.504, 8.705, 0.397], [2.921, 2.682, 6.19]]}}, "run_times": ["a learned potential's quench at 7 K/ps in LAMMPS, 4 melts to a run, 4 runs (397 to 402 atoms): 4,138 to 4,921 s each on 4 vCPUs (AMD EPYC, Intel Xeon).", "a learned potential's quench of 6 small cells in LAMMPS (80 atoms): 175 s on 4 vCPUs (AMD EPYC).", "r²SCAN relaxation, 6 runs (80 atoms): 29 to 78 s each on 16 vCPUs (AMD EPYC, Intel Xeon).", "r²SCAN single point, 6 runs (80 atoms): 6 to 13 s each on 16 vCPUs (AMD EPYC, Intel Xeon).", "HSE06 single point, 6 runs (80 atoms): 18 to 39 s each on 16 vCPUs (AMD EPYC, Intel Xeon)."]}